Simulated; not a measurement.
{"formula": "Fr4HgAs2", "space_group": "R-3m", "property": "Bader charges", "method": {"name": "r²SCAN+rVV10, with Bader's analysis of the density", "program": "our DFT code", "known_error": "In our tests on over 100 crystals, our DFT code's and VASP's mean charges of an element differed by 0.01 e in the median, and by about 0.3 e at most, in perchlorates, where our DFT code's match a calculation with all the electrons."}, "notes": ["A Bader charge is not an oxidation state: in a salt it's usually smaller, and in an alloy it also counts how the atoms share the space.", "Our own script averages the atoms' charges, and gives any maximum of the density on a bond between two like atoms of a non-metal or metalloid to those atoms.", "The values leave out spin–orbit coupling.", "The remaining notes are on the crystal's structure and ground state.", "Nearly all the compounds of Fr from which the hull is built are copies of like elements' compounds, so a missing competing phase is likelier than usual."], "caution": "The crystal's structure or ground state is in some doubt; see the notes after the results.", "values": {"mean_charges_e": {"Fr": 0.69, "Hg": -0.35, "As": -1.2}, "mean_basin_volumes_Å3": {"Fr": 48.3, "Hg": 36.3, "As": 47.8}}, "structure": {"cell": {"a": 6.319, "c": 29.293}, "sites": [["Fr", "6c", 0, 0, 0.2081], ["Fr", "6c", 0, 0, 0.3781], ["Hg", "3a", 0, 0, 0], ["As", "6c", 0, 0, 0.085]], "relaxed_in": "r²SCAN+rVV10", "starting_structure": "a guess, made by putting other elements into another crystal's structure, with its cell estimated from like compounds, by learned potentials and a fit to DFT's volumes"}, "ground_state": {"method": "r²SCAN+rVV10", "program": "our DFT code", "energy_above_hull_meV_per_atom": 0, "magnetic_order": "none"}, "notes_on_the_results": {"notes": ["The basins leave out 4% of the cell, where the density is under 0.001 electrons per bohr³.", "The remaining notes are on the crystal's structure and ground state.", "In r²SCAN+rVV10, a gap as narrow as this crystal's is often half the real one, or less."]}, "run_times": {"this_property": ["Our DFT code, r²SCAN+rVV10 single point with Bader charges (7 atoms, 108 k-points): 57 s on 4 vCPUs (Intel Xeon)."]}}